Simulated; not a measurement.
{"subject": "Diffusion of the Ta vacancy along the Σ7 (21-30) twin boundary of TaN (WC type)", "series": ["Vacancies, alone or with a guest, diffusing along the Σ7 (21-30) twin boundary of TaN (WC type), in which the moving element changes", "Diffusion of the Ta vacancy along grain boundaries of TaN (WC type), in which the boundary changes"], "method": "Plane-wave PAW r²SCAN, at a cutoff of 510 eV, with no spin–orbit coupling, zero-point energy, tunnelling or entropy. The periodic cell has 208 sites and one defect, 9.7 Å from its images. Its size is fixed, as are the atoms at its second boundary, 13.0 Å away. The perfect crystal's cell has 128 sites, and meshes that are about as dense. A learned potential proposed the defect's forms and the hops between them, some of several atoms at once, within about 4.5 Å of the boundary. An optimiser of ours then relaxed on r²SCAN's forces the forms that might be lowest, and the forms and saddles of the lowest routes, aiming at 0.03 eV/Å, on 4 k-points and with a Gaussian smearing of 0.25 eV. Those runs had no spin. Hops in which atoms pass from site to site in a ring round the cell were left out. Each relaxed hop was traced from end to end, in steps that move no atom by more than about 1 Å, so a short one may have no points but its ends and its top. No frequencies were calculated. Each energy is a single point on 23 k-points, with a search for lower electronic states, extrapolated from a smearing of 0.15 eV. There the program solves a few k-points and interpolates to the rest, and the search's trials take a coarser mesh. The other methods are such single points on r²SCAN's deciding structures, on 23 k-points, scaled to their own volume of TaN: PBEsol (480 eV, lengths × 0.9954) and RPBE (480 eV, lengths × 1.0098). Lengths, charges and moments are r²SCAN's. A route is a chain of hops that carries the defect on without end, at least partly along the named direction, and its migration barrier is its highest point over that defect's lowest form. Of the host's atoms only Ta was sent from site to site, so forms and routes with antisites weren't sought, though any that turned up count. They could raise or lower the barrier. The clean boundary has the crystal's composition, and a strongly bound defect may mean that a real one doesn't. Each migration barrier counts from the lowest state in its own cell, so where the boundary binds the mover it can have a higher one than the crystal and still carry more.", "known_errors": "In random cases without a gap, a second search, twice as hard and on another potential, changed the easiest direction's value by 0.03 eV on average (2% of the mean value), and by over 0.1 eV in 4 of 32, and the other direction's by 0.02 eV on average (1% of the mean value), and by over 0.1 eV in 3 of 32. In tests, mostly of metals' grain boundaries, a new search in a cell of about twice the area changed the easiest direction's value by 0.15 eV on average (8% of the mean value), and by over 0.1 eV in 7 of 12, and the other direction's by 0.13 eV on average (6% of the mean value), and by over 0.1 eV in 3 of 11. One ordered boundary or interface at 0 K isn't a real one, which is more disordered and has many routes.", "lab_check": "Too few measurements could be compared to pass or fail our migration barriers in conducting compounds. The mean error of r²SCAN was 1.56 eV for 3 loosely measured activation energies of guests in films of TiN (205% of their size, with all of ours too high). Such measurements disagree widely, and a film may have open gaps between its grains.", "clean_boundary": {"method": "r²SCAN", "crystal": "WC type", "sigma": 7, "disorientation_deg": 38.21, "energy_J_m2": 2.008, "excess_volume_A": 0.55, "work_of_separation_J_m2": 4.87, "roomiest_hole_radius_A": 2.34, "roomiest_hole_radius_in_the_bulk_A": 1.84, "repeat_in_coincidence_cells": 1, "found_by": "A search of 1,916 trials on interatomic potentials, ranked by the learned PET-MAD, varied the grains' slide, the boundary's number of atoms and its repeat, at the crystal's composition. r²SCAN relaxed the lowest candidates, and this is the lowest of those that ended soundly, or the simplest that ties with it. Another form lies within 3% of its energy.", "parted_faces": "That work of separation is to the faces that its cut leaves. "}, "in_the_perfect_crystal": [{"defect": "the Ta vacancy", "searched": {"PET-MAD": {"starts": 5, "forms": 2, "paths": 8}, "r²SCAN": {"forms": 2, "paths": 1}}, "forms": [{"form": "A", "emptiest_Ta_site_before_it_was_emptied": {"neighbours_A": {"N": [2.23, 2.23, 2.23, 2.23, 2.23, 2.23]}, "next_atom_beyond_those_A": 2.88, "Voronoi_volume_A3": 10.8}, "nearest_atom_to_that_site_now_A": 2.33, "over_the_lowest_form_eV": {"r²SCAN": 0.0}}, {"form": "B", "emptiest_Ta_site_before_it_was_emptied": {"neighbours_A": {"N": [2.23, 2.23, 2.23, 2.23, 2.23, 2.23]}, "next_atom_beyond_those_A": 2.88, "Voronoi_volume_A3": 10.8}, "nearest_atom_to_that_site_now_A": 1.45, "host_atoms_well_off_their_sites": 1, "over_the_lowest_form_eV": {"r²SCAN": 2.03}}], "main_hops": [{"hop": 1, "between_forms": ["A", "B"], "atoms_that_move_A": [["Ta", 1.32]], "Ta_at_the_top": {"neighbours_A": {"N": [1.99, 1.99, 1.99]}, "next_atom_beyond_those_A": 3.11, "Voronoi_volume_A3": 14.5, "Bader_charge_e": 1.78}, "top_over_its_two_ends_eV": {"r²SCAN": [2.05, 0.03]}, "top_over_the_lowest_form_eV": {"r²SCAN": 2.05}}], "lowest_route_in_any_direction": {"hops_in_a_repeat": 2, "repeat_A": 2.88, "highest_hop": 1, "migration_barrier_eV": {"r²SCAN": 2.05, "PBEsol": 1.88, "RPBE": 1.71}}}], "at_the_boundary": [{"defect": "the Ta vacancy", "searched": {"PET-MAD": {"starts": 41, "forms": 28, "paths": 424}, "r²SCAN": {"forms": 13, "paths": 7, "further_tops_looked_at": 18}}, "forms": [{"form": "A", "emptiest_Ta_site_before_it_was_emptied": {"height_A": 3.78, "neighbours_A": {"N": [2.12, 2.12, 2.22, 2.22, 2.24, 2.24]}, "next_atom_beyond_those_A": 2.88, "Voronoi_volume_A3": 10.6}, "nearest_atom_to_that_site_now_A": 2.17, "over_the_lowest_form_eV": {"r²SCAN": 0.0}}, {"form": "B", "emptiest_Ta_site_before_it_was_emptied": {"height_A": 4.71, "neighbours_A": {"N": [2.13, 2.13, 2.23, 2.23, 2.24, 2.24]}, "next_atom_beyond_those_A": 2.88, "Voronoi_volume_A3": 10.7}, "nearest_atom_to_that_site_now_A": 2.16, "over_the_lowest_form_eV": {"r²SCAN": 0.19}}, {"form": "C", "emptiest_Ta_site_before_it_was_emptied": {"height_A": 4.43, "neighbours_A": {"N": [2.17, 2.17, 2.22, 2.22, 2.24, 2.24]}, "next_atom_beyond_those_A": 2.88, "Voronoi_volume_A3": 10.8}, "nearest_atom_to_that_site_now_A": 2.27, "over_the_lowest_form_eV": {"r²SCAN": 0.2}}, {"form": "D", "emptiest_Ta_site_before_it_was_emptied": {"height_A": 2.77, "neighbours_A": {"N": [2.16, 2.16, 2.17, 2.17, 2.24, 2.27, 2.27]}, "next_atom_beyond_those_A": 2.88, "Voronoi_volume_A3": 9.7}, "nearest_atom_to_that_site_now_A": 2.22, "over_the_lowest_form_eV": {"r²SCAN": 0.31}}, {"form": "E", "emptiest_Ta_site_before_it_was_emptied": {"height_A": 1.42, "neighbours_A": {"N": [1.96, 2.06]}, "next_atom_beyond_those_A": 2.88, "Voronoi_volume_A3": 17.0}, "nearest_atom_to_that_site_now_A": 1.44, "host_atoms_well_off_their_sites": 3, "over_the_lowest_form_eV": {"r²SCAN": 0.98}}, {"form": "F", "emptiest_Ta_site_before_it_was_emptied": {"height_A": 1.42, "neighbours_A": {"N": [1.96, 2.06]}, "next_atom_beyond_those_A": 2.88, "Voronoi_volume_A3": 17.0}, "nearest_atom_to_that_site_now_A": 2.11, "over_the_lowest_form_eV": {"r²SCAN": 1.02}}, {"form": "G", "emptiest_Ta_site_before_it_was_emptied": {"height_A": 1.42, "neighbours_A": {"N": [1.96, 2.06]}, "next_atom_beyond_those_A": 2.88, "Voronoi_volume_A3": 17.0}, "nearest_atom_to_that_site_now_A": 1.45, "host_atoms_well_off_their_sites": 1, "over_the_lowest_form_eV": {"r²SCAN": 1.15}}, {"form": "H", "emptiest_Ta_site_before_it_was_emptied": {"height_A": 4.71, "neighbours_A": {"N": [2.13, 2.13, 2.23, 2.23, 2.24, 2.24]}, "next_atom_beyond_those_A": 2.88, "Voronoi_volume_A3": 10.7}, "nearest_atom_to_that_site_now_A": 1.62, "host_atoms_well_off_their_sites": 1, "over_the_lowest_form_eV": {"r²SCAN": 1.26}}, {"form": "I", "emptiest_Ta_site_before_it_was_emptied": {"height_A": 1.42, "neighbours_A": {"N": [1.96, 2.06]}, "next_atom_beyond_those_A": 2.88, "Voronoi_volume_A3": 17.0}, "nearest_atom_to_that_site_now_A": 1.62, "host_atoms_well_off_their_sites": 2, "over_the_lowest_form_eV": {"r²SCAN": 1.32}}, {"form": "J", "emptiest_Ta_site_before_it_was_emptied": {"height_A": 3.78, "neighbours_A": {"N": [2.12, 2.12, 2.22, 2.22, 2.24, 2.24]}, "next_atom_beyond_those_A": 2.88, "Voronoi_volume_A3": 10.6}, "nearest_atom_to_that_site_now_A": 1.54, "host_atoms_well_off_their_sites": 1, "over_the_lowest_form_eV": {"r²SCAN": 2.47}}], "main_hops": [{"hop": 1, "between_forms": ["F", "G"], "atoms_that_move_A": [["Ta", 1.41]], "Ta_at_the_top": {"height_A": 1.39, "neighbours_A": {"N": [1.96, 2.13]}, "next_atom_beyond_those_A": 2.79, "Voronoi_volume_A3": 18.1, "Bader_charge_e": 1.29}, "top_over_its_two_ends_eV": {"r²SCAN": [0.58, 0.45]}, "top_over_the_lowest_form_eV": {"r²SCAN": 1.6}}, {"hop": 2, "between_forms": ["B", "H"], "atoms_that_move_A": [["Ta", 1.62]], "Ta_at_the_top": {"height_A": 3.65, "neighbours_A": {"N": [2.07, 2.07, 2.11, 2.11]}, "next_atom_beyond_those_A": 2.85, "Voronoi_volume_A3": 12.2, "Bader_charge_e": 2.0, "moment_muB": 0.01}, "top_over_its_two_ends_eV": {"r²SCAN": [1.87, 0.8]}, "top_over_the_lowest_form_eV": {"r²SCAN": 2.06}}, {"hop": 3, "between_forms": ["A", "J"], "atoms_that_move_A": [["Ta", 1.53]], "Ta_at_the_top": {"height_A": 3.0, "neighbours_A": {"N": [2.01, 2.01, 2.18, 2.18]}, "next_atom_beyond_those_A": 2.59, "Voronoi_volume_A3": 11.5, "Bader_charge_e": 2.15, "moment_muB": 0.02}, "top_over_its_two_ends_eV": {"r²SCAN": [2.88, 0.42]}, "top_over_the_lowest_form_eV": {"r²SCAN": 2.88}}, {"hop": 4, "between_forms": ["J", "D"], "atoms_that_move_A": [["Ta", 1.52]], "Ta_at_the_top": {"height_A": 3.33, "neighbours_A": {"N": [2.01, 2.01, 2.16, 2.16]}, "next_atom_beyond_those_A": 2.6, "Voronoi_volume_A3": 11.7, "Bader_charge_e": 2.1}, "top_over_its_two_ends_eV": {"r²SCAN": [0.51, 2.67]}, "top_over_the_lowest_form_eV": {"r²SCAN": 2.98}}, {"hop": 5, "between_forms": ["D", "B"], "atoms_that_move_A": [["Ta", 2.82]], "Ta_at_the_top": {"height_A": 4.09, "neighbours_A": {"N": [1.92, 1.92]}, "next_atom_beyond_those_A": 2.4, "Voronoi_volume_A3": 12.3, "Bader_charge_e": 2.11, "moment_muB": -0.02}, "top_over_its_two_ends_eV": {"r²SCAN": [3.82, 3.94]}, "top_over_the_lowest_form_eV": {"r²SCAN": 4.14}}], "lowest_route_along_[0001]": {"hops_in_a_repeat": 2, "repeat_A": {"[0001]": 2.88, "[4-510]": 0.0}, "highest_hop": 1, "migration_barrier_eV": {"r²SCAN": 1.6, "PBEsol": 1.23, "RPBE": 1.67}}, "lowest_route_along_[4-510]": {"hops_in_a_repeat": 5, "repeat_A": {"[0001]": 0.0, "[4-510]": 7.77}, "highest_hop": 5, "migration_barrier_eV": {"r²SCAN": 4.14, "PBEsol": 4.23, "RPBE": 3.84}}}], "result": {"in the perfect crystal": {"migration_barrier_eV": {"r²SCAN": 2.05, "PBEsol": 1.88, "RPBE": 1.71}}, "along [0001]": {"migration_barrier_eV": {"r²SCAN": 1.6, "PBEsol": 1.23, "RPBE": 1.67}}, "along [4-510]": {"migration_barrier_eV": {"r²SCAN": 4.14, "PBEsol": 4.23, "RPBE": 3.84}}, "segregation_energy_eV_negative_if_bound": {"r²SCAN": -0.03, "PBEsol": 0.15, "RPBE": 0.04}, "easiest_top_over_the_lowest_state_in_the_perfect_crystal_eV": {"r²SCAN": 1.57, "PBEsol": 1.39, "RPBE": 1.71}, "easiest_direction_less_the_perfect_crystal_eV": {"r²SCAN": -0.45, "PBEsol": -0.65, "RPBE": -0.05}, "agreement": "In r²SCAN and PBEsol the migration barrier is lower along the boundary. In RPBE the difference is within 0.05 eV of zero. They span 0.60 eV, or 92% of the largest.", "with_the_segregation_energy_counted": {"about": "That difference plus the segregation energy is the change in the activation energy of the flux that this defect carries, while it's dilute and in equilibrium with the perfect crystal. A strongly bound one soon fills its sites, and then gains less. Another defect may carry more.", "easiest_direction_less_the_perfect_crystal_eV": {"r²SCAN": -0.48, "PBEsol": -0.49, "RPBE": 0.0}, "agreement": "In r²SCAN and PBEsol that flux has a lower activation energy along the boundary. In RPBE the difference is within 0.05 eV of zero. They span 0.49 eV, or 100% of the largest."}, "log10_rates": {"about": "The common logarithm of (kT/h) exp(−E/kT), per second, with that migration barrier as E. The prefactor is assumed, and entropies and correlation are left out, so it may be off by a few powers of ten. It's for a defect that is already there.", "at_100_C": {"easiest direction": {"r²SCAN": -8.7, "PBEsol": -3.7, "RPBE": -9.7, "spread": 6.0}, "perfect crystal": {"r²SCAN": -14.8, "PBEsol": -12.5, "RPBE": -10.2, "spread": 4.6}}, "at_400_C": {"easiest direction": {"r²SCAN": 1.2, "PBEsol": 3.9, "RPBE": 0.6, "spread": 3.3}, "perfect crystal": {"r²SCAN": -2.2, "PBEsol": -0.9, "RPBE": 0.3, "spread": 2.5}}}}, "structures": {"of": "the Ta vacancy, at the boundary, relaxed in r²SCAN", "cell_A": [[5.7695, 7.7693, 0.0], [-5.7695, 7.7693, 0.0], [0.0, 0.0, 26.0802]], "boundary_at_z_A": 13.04, "symbols": "N N N N N N N N N N N N Ta Ta Ta Ta Ta Ta Ta Ta Ta Ta Ta Ta Ta Ta Ta Ta N N N N N N N N N N N N N N N N N N N N N N N N N N N N N N N N N N N N N N N N N N N N N N N N N N N N N N N N N N N N N N N N N N N N N N N N N N N N N N N N N N N N N N N N N N N N Ta Ta Ta Ta Ta Ta Ta Ta Ta Ta Ta Ta Ta Ta Ta Ta Ta Ta Ta Ta Ta Ta Ta Ta Ta Ta Ta Ta Ta Ta Ta Ta Ta Ta Ta Ta Ta Ta Ta Ta Ta Ta Ta Ta Ta Ta Ta Ta Ta Ta Ta Ta Ta Ta Ta Ta Ta Ta Ta Ta Ta Ta Ta Ta Ta Ta Ta Ta Ta Ta Ta Ta Ta Ta Ta Ta Ta Ta Ta Ta Ta Ta Ta Ta Ta Ta Ta", "lowest_form_A": [[-1.44, 12.62, 1.13], [-1.44, 9.42, 24.72], [-2.88, 11.55, 25.09], [1.44, 4.85, 1.13], [1.44, 1.65, 24.72], [0.0, 3.78, 25.09], [1.44, 12.62, 1.13], [1.44, 9.42, 24.72], [0.0, 11.55, 25.09], [4.33, 12.62, 1.13], [4.33, 9.42, 24.72], [2.88, 11.55, 25.09], [-1.44, 10.6, 0.33], [-1.44, 14.56, 1.42], [-1.44, 12.93, 24.48], [-2.88, 7.93, 25.13], [1.44, 2.83, 0.33], [1.44, 6.79, 1.42], [1.44, 5.16, 24.48], [0.0, 0.16, 25.13], [1.44, 10.6, 0.33], [1.44, 14.56, 1.42], [1.44, 12.93, 24.48], [0.0, 7.93, 25.13], [4.33, 10.6, 0.33], [4.33, 14.56, 1.42], [4.33, 12.93, 24.48], [2.88, 7.93, 25.13], [-1.44, 10.38, 2.4], [-1.44, 15.41, 3.29], [-1.44, 12.59, 4.15], [-1.45, 9.79, 5.09], [-1.45, 14.79, 6.05], [-1.45, 12.02, 7.02], [-1.4, 9.32, 7.91], [-1.44, 14.22, 8.93], [-1.48, 11.49, 9.78], [-1.42, 8.55, 10.82], [-1.44, 13.88, 11.66], [-2.88, 11.75, 12.06], [-1.44, 10.7, 14.15], [-1.44, 12.94, 15.44], [-1.44, 7.9, 16.32], [-1.44, 10.72, 17.18], [-1.44, 13.52, 18.14], [-1.44, 8.51, 19.09], [-1.44, 11.28, 20.06], [-1.44, 14.05, 21.02], [-1.44, 9.07, 21.97], [-1.44, 11.73, 22.8], [-1.44, 14.82, 23.82], [1.44, 2.6, 2.4], [1.44, 7.64, 3.29], [1.44, 4.82, 4.15], [1.45, 2.02, 5.09], [1.45, 7.02, 6.05], [1.45, 4.24, 7.02], [1.4, 1.55, 7.91], [1.44, 6.45, 8.93], [1.48, 3.72, 9.78], [1.42, 0.78, 10.82], [1.44, 6.12, 11.66], [-0.03, 4.0, 12.07], [1.44, 2.93, 14.15], [1.44, 5.17, 15.44], [1.44, 0.13, 16.32], [1.44, 2.95, 17.18], [1.44, 5.75, 18.14], [1.44, 0.74, 19.09], [1.44, 3.51, 20.06], [1.44, 6.28, 21.02], [1.44, 1.3, 21.97], [1.44, 3.96, 22.8], [1.44, 7.05, 23.82], [1.44, 10.38, 2.4], [1.45, 15.41, 3.3], [1.45, 12.6, 4.15], [1.45, 9.79, 5.1], [1.46, 14.8, 6.08], [1.45, 12.02, 7.02], [1.43, 9.24, 7.99], [1.38, 14.12, 8.93], [1.44, 11.54, 9.77], [1.41, 8.48, 10.74], [1.47, 13.93, 11.65], [0.03, 11.77, 12.07], [1.45, 10.7, 14.17], [1.44, 12.94, 15.43], [1.44, 7.9, 16.32], [1.44, 10.72, 17.18], [1.44, 13.52, 18.14], [1.44, 8.51, 19.08], [1.44, 11.28, 20.06], [1.44, 14.05, 21.02], [1.44, 9.07, 21.97], [1.44, 11.73, 22.8], [1.44, 14.82, 23.82], [4.33, 10.38, 2.4], [4.32, 15.41, 3.3], [4.32, 12.6, 4.15], [4.32, 9.79, 5.1], [4.31, 14.8, 6.08], [4.32, 12.02, 7.02], [4.34, 9.24, 7.99], [4.39, 14.12, 8.93], [4.33, 11.54, 9.77], [4.36, 8.48, 10.74], [4.3, 13.93, 11.65], [2.88, 11.78, 12.05], [4.32, 10.7, 14.17], [4.32, 12.94, 15.43], [4.33, 7.9, 16.32], [4.33, 10.72, 17.18], [4.33, 13.52, 18.14], [4.33, 8.51, 19.08], [4.33, 11.28, 20.06], [4.33, 14.05, 21.02], [4.33, 9.07, 21.97], [4.33, 11.73, 22.8], [4.33, 14.82, 23.82], [-2.88, 11.97, 2.54], [-2.88, 9.23, 3.49], [-2.88, 14.25, 4.43], [-2.88, 11.47, 5.42], [-2.88, 8.72, 6.42], [-2.88, 13.68, 7.34], [-2.88, 10.88, 8.29], [-2.88, 13.09, 10.27], [-1.37, 10.39, 11.55], [-2.88, 15.38, 12.06], [-1.44, 12.74, 13.37], [-1.45, 8.75, 14.45], [-2.88, 11.35, 15.57], [-2.88, 14.08, 16.52], [-2.88, 9.06, 17.46], [-2.88, 11.84, 18.46], [-2.88, 14.61, 19.42], [-2.88, 9.61, 20.38], [-2.88, 12.38, 21.37], [-2.88, 15.16, 22.3], [-2.88, 10.19, 23.31], [-0.0, 4.2, 2.55], [0.0, 1.46, 3.48], [-0.0, 6.48, 4.43], [-0.0, 3.7, 5.42], [0.0, 0.93, 6.38], [0.0, 5.91, 7.35], [0.01, 3.14, 8.31], [0.12, 0.36, 9.26], [-0.0, 5.32, 10.26], [1.37, 2.62, 11.55], [0.0, 7.61, 12.1], [1.44, 4.97, 13.37], [1.45, 0.98, 14.45], [-0.0, 3.58, 15.58], [0.0, 6.31, 16.52], [0.0, 1.29, 17.46], [0.0, 4.07, 18.47], [0.0, 6.84, 19.42], [0.0, 1.84, 20.37], [0.0, 4.62, 21.37], [0.0, 7.39, 22.3], [0.0, 2.42, 23.31], [0.0, 11.97, 2.55], [-0.0, 9.23, 3.48], [0.0, 14.25, 4.43], [0.0, 11.47, 5.42], [-0.0, 8.7, 6.38], [-0.0, 13.68, 7.35], [-0.01, 10.9, 8.31], [-0.12, 8.13, 9.26], [0.0, 13.09, 10.26], [1.47, 10.36, 11.45], [-0.0, 15.38, 12.1], [1.45, 12.74, 13.36], [1.44, 8.76, 14.45], [0.0, 11.35, 15.58], [0.0, 14.08, 16.52], [0.0, 9.06, 17.46], [0.0, 11.84, 18.47], [0.0, 14.61, 19.42], [0.0, 9.61, 20.37], [0.0, 12.38, 21.37], [0.0, 15.16, 22.3], [0.0, 10.19, 23.31], [2.88, 11.97, 2.55], [2.88, 9.23, 3.48], [2.88, 14.26, 4.46], [2.88, 11.47, 5.44], [2.88, 8.69, 6.38], [2.88, 13.69, 7.41], [2.88, 10.9, 8.34], [2.88, 8.13, 9.25], [2.88, 13.1, 10.25], [4.3, 10.36, 11.45], [2.88, 15.46, 12.01], [4.32, 12.74, 13.36], [4.32, 8.76, 14.45], [2.88, 11.35, 15.58], [2.88, 14.08, 16.52], [2.88, 9.06, 17.46], [2.88, 11.84, 18.47], [2.88, 14.61, 19.42], [2.88, 9.61, 20.37], [2.88, 12.38, 21.37], [2.88, 15.16, 22.3], [2.88, 10.19, 23.31]], "top_of_the_easiest_route_A": [[-1.44, 12.62, 1.13], [-1.44, 9.42, 24.72], [-2.88, 11.55, 25.09], [1.44, 4.85, 1.13], [1.44, 1.65, 24.72], [0.0, 3.78, 25.09], [1.44, 12.62, 1.13], [1.44, 9.42, 24.72], [0.0, 11.55, 25.09], [4.33, 12.62, 1.13], [4.33, 9.42, 24.72], [2.88, 11.55, 25.09], [-1.44, 10.6, 0.33], [-1.44, 14.56, 1.42], [-1.44, 12.93, 24.48], [-2.88, 7.93, 25.13], [1.44, 2.83, 0.33], [1.44, 6.79, 1.42], [1.44, 5.16, 24.48], [0.0, 0.16, 25.13], [1.44, 10.6, 0.33], [1.44, 14.56, 1.42], [1.44, 12.93, 24.48], [0.0, 7.93, 25.13], [4.33, 10.6, 0.33], [4.33, 14.56, 1.42], [4.33, 12.93, 24.48], [2.88, 7.93, 25.13], [-1.44, 10.38, 2.4], [-1.44, 15.42, 3.29], [-1.44, 12.6, 4.16], [-1.44, 9.8, 5.11], [-1.44, 14.8, 6.06], [-1.44, 12.02, 7.03], [-1.44, 9.26, 8.0], [-1.44, 14.23, 8.94], [-1.44, 11.51, 9.84], [-1.44, 8.56, 10.81], [-1.44, 13.9, 11.68], [-2.88, 11.77, 12.09], [-1.37, 10.7, 14.11], [-1.46, 12.95, 15.46], [-1.4, 7.9, 16.32], [-1.45, 10.71, 17.17], [-1.45, 13.52, 18.13], [-1.44, 8.51, 19.09], [-1.45, 11.28, 20.05], [-1.45, 14.05, 21.02], [-1.44, 9.07, 21.97], [-1.44, 11.73, 22.8], [-1.44, 14.82, 23.81], [1.44, 2.61, 2.4], [1.44, 7.65, 3.29], [1.44, 4.82, 4.16], [1.45, 2.03, 5.11], [1.44, 7.03, 6.06], [1.45, 4.26, 7.03], [1.45, 1.49, 8.0], [1.45, 6.46, 8.94], [1.46, 3.78, 9.79], [1.44, 0.73, 10.78], [1.46, 6.12, 11.68], [0.01, 3.99, 12.07], [1.45, 2.92, 14.15], [1.44, 5.15, 15.44], [1.46, 0.13, 16.29], [1.43, 2.94, 17.18], [1.44, 5.75, 18.13], [1.44, 0.74, 19.08], [1.44, 3.51, 20.05], [1.44, 6.27, 21.02], [1.44, 1.3, 21.96], [1.44, 3.96, 22.8], [1.44, 7.05, 23.81], [1.44, 10.38, 2.4], [1.44, 15.42, 3.29], [1.45, 12.6, 4.16], [1.45, 9.8, 5.11], [1.45, 14.8, 6.06], [1.45, 12.03, 7.03], [1.45, 9.26, 7.99], [1.45, 14.23, 8.94], [1.44, 11.55, 9.78], [1.46, 8.51, 10.77], [1.43, 13.89, 11.67], [0.02, 11.78, 12.08], [1.4, 10.68, 14.18], [1.44, 12.94, 15.45], [1.37, 7.92, 16.24], [1.45, 10.73, 17.19], [1.44, 13.52, 18.13], [1.44, 8.51, 19.08], [1.44, 11.28, 20.06], [1.44, 14.05, 21.02], [1.44, 9.06, 21.96], [1.44, 11.73, 22.8], [1.44, 14.82, 23.81], [4.33, 10.38, 2.4], [4.33, 15.42, 3.29], [4.33, 12.6, 4.16], [4.33, 9.8, 5.11], [4.33, 14.8, 6.06], [4.33, 12.02, 7.03], [4.33, 9.26, 7.99], [4.33, 14.24, 8.94], [4.33, 11.57, 9.77], [4.34, 8.49, 10.78], [4.33, 13.91, 11.7], [2.89, 11.76, 12.07], [4.3, 10.68, 14.16], [4.32, 12.92, 15.43], [4.3, 7.9, 16.3], [4.32, 10.71, 17.18], [4.32, 13.51, 18.14], [4.32, 8.51, 19.07], [4.32, 11.28, 20.06], [4.32, 14.04, 21.02], [4.32, 9.07, 21.96], [4.33, 11.73, 22.8], [4.33, 14.82, 23.81], [-2.88, 11.97, 2.55], [-2.88, 9.24, 3.49], [-2.88, 14.26, 4.43], [-2.88, 11.47, 5.44], [-2.88, 8.7, 6.39], [-2.88, 13.69, 7.35], [-2.87, 10.93, 8.35], [-2.87, 8.15, 9.28], [-2.86, 13.08, 10.29], [-1.42, 10.29, 11.94], [-2.85, 15.39, 12.11], [-1.44, 12.78, 13.41], [-2.86, 11.31, 15.56], [-2.91, 14.08, 16.49], [-2.87, 9.04, 17.43], [-2.89, 11.83, 18.45], [-2.89, 14.61, 19.4], [-2.89, 9.61, 20.37], [-2.89, 12.38, 21.36], [-2.89, 15.16, 22.29], [-2.89, 10.19, 23.3], [0.0, 4.2, 2.55], [0.0, 1.46, 3.49], [0.0, 6.49, 4.44], [0.0, 3.7, 5.44], [0.0, 0.92, 6.39], [0.0, 5.93, 7.35], [0.01, 3.15, 8.35], [0.01, 0.37, 9.27], [0.01, 5.33, 10.28], [1.46, 2.62, 11.51], [0.04, 7.59, 12.03], [1.44, 4.95, 13.39], [1.49, 0.99, 14.42], [-0.0, 3.56, 15.57], [-0.02, 6.31, 16.52], [-0.0, 1.28, 17.45], [-0.0, 4.06, 18.46], [-0.0, 6.84, 19.42], [-0.0, 1.84, 20.37], [-0.0, 4.61, 21.37], [-0.0, 7.39, 22.3], [-0.0, 2.42, 23.31], [0.0, 11.97, 2.55], [0.0, 9.24, 3.49], [0.0, 14.26, 4.43], [0.0, 11.47, 5.44], [0.0, 8.7, 6.39], [0.0, 13.69, 7.35], [-0.01, 10.93, 8.35], [0.0, 8.15, 9.27], [-0.01, 13.08, 10.29], [1.46, 10.4, 11.5], [0.0, 15.38, 12.11], [1.46, 12.74, 13.39], [0.71, 8.86, 14.44], [-0.02, 11.38, 15.59], [-0.0, 14.09, 16.51], [-0.02, 9.05, 17.45], [-0.0, 11.84, 18.47], [-0.0, 14.62, 19.41], [-0.0, 9.61, 20.37], [-0.0, 12.38, 21.37], [-0.0, 15.16, 22.29], [-0.0, 10.19, 23.31], [2.89, 11.97, 2.55], [2.89, 9.24, 3.49], [2.89, 14.26, 4.44], [2.89, 11.47, 5.44], [2.89, 8.69, 6.39], [2.89, 13.7, 7.35], [2.89, 10.92, 8.35], [2.89, 8.14, 9.27], [2.88, 13.11, 10.28], [4.33, 10.38, 11.46], [2.85, 15.37, 12.08], [4.33, 12.71, 13.38], [4.28, 8.75, 14.44], [2.87, 11.32, 15.58], [2.9, 14.09, 16.5], [2.87, 9.06, 17.44], [2.88, 11.84, 18.46], [2.88, 14.61, 19.41], [2.88, 9.61, 20.37], [2.88, 12.38, 21.37], [2.88, 15.16, 22.29], [2.88, 10.19, 23.3]]}, "run_times": ["search for forms and paths on the learned potential PET-MAD (207 atoms): 2,716 s on 16 vCPUs (AMD EPYC).", "force constants on the learned potential PET-MAD, from which DFT's optimiser starts, 13 runs (207 atoms): 56 to 172 s each on 8 vCPUs (AMD EPYC, Intel Xeon).", "r²SCAN relaxations of forms, paths and saddles in the DFT code, 16 runs (207 atoms): 17 to 172 s each on one H100.", "search for forms and paths on the learned potential PET-MAD, 14 runs (127 to 207 atoms): 2 to 2,516 s each on 8 vCPUs (AMD EPYC, Intel Xeon).", "r²SCAN single point, with a search for lower electronic states, in the DFT code, 18 runs (127 to 207 atoms): 50 to 216 s each on one H100.", "PBEsol stresses of the perfect crystal, for its lattice, in the DFT code (2 atoms): 7 s on 16 vCPUs (AMD EPYC).", "PBEsol single point, with a search for lower electronic states, in the DFT code, 5 runs (127 to 207 atoms): 27 to 44 s each on one H100.", "RPBE stresses of the perfect crystal, for its lattice, in the DFT code (2 atoms): 10 s on 16 vCPUs (AMD EPYC).", "RPBE single point, with a search for lower electronic states, in the DFT code, 5 runs (127 to 207 atoms): 28 to 57 s each on one H100.", "r²SCAN single point, with a search for lower electronic states, in the DFT code, 2 runs (128 to 208 atoms): 491 to 4,713 s each on 16 vCPUs (AMD EPYC, AMD EPYC 9755).", "PBEsol single point, with a search for lower electronic states, in the DFT code, 2 runs (128 to 208 atoms): 308 to 1,397 s each on 16 vCPUs (AMD EPYC, Intel Xeon 6975P-C).", "RPBE single point, with a search for lower electronic states, in the DFT code, 2 runs (128 to 208 atoms): 261 to 1,373 s each on 16 vCPUs (AMD EPYC, Intel Xeon 6975P-C).", "r²SCAN relaxations of forms, paths and saddles in the DFT code, 3 runs (127 atoms): 670 to 1,045 s each on 8 vCPUs (AMD EPYC 9755)."]}